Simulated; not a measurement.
{"title": "Diffusion of In through Ti₃SiC₂, as an interstitial", "method": "Plane-wave PAW DFT in our DFT code, in a neutral periodic cell of the ideal crystal, of fixed size, at 0 K, with no zero-point energy or spin–orbit coupling. The learned potential PET-OMat-S 1.0 proposed starting structures, and gives none of the values. r²SCAN relaxed them with quicker settings: a 2×2×2 k-mesh, a smearing of 0.2 eV, coarser grids, larger cores for a host's late metals, and plane waves that fade out around 390 eV. r²SCAN's energies are single points at those structures, on a 6×6×4 mesh (interpolated from a coarser one) with that cutoff at 390 eV and a search for lower electronic and magnetic states, and are extrapolated from a smearing of 0.1 eV to none. PBEsol, RPBE and optB86b-vdW gave single points on the coarse mesh, with spin only where r²SCAN has moments and with those structures stretched to each one's own lattice, and take r²SCAN's correction for the mesh.", "search": "The potential found 20 forms and tried 55 paths between them. r²SCAN then made 23 relaxations, screened the saddles that could matter by single points, and made 36 climbing-image elastic bands, from bent starts. No saddle's vibrations were calculated. The search lets the guest push out a host atom that stays near, but adds no other defect to the ideal crystal. This is diffusion through the perfect lattice, while in a real film grain boundaries are often much faster.", "definitions": "The migration barrier is the highest saddle of the lowest path found on which the guest can travel without end, over the defect's lowest form. The highest saddle over the guest's own element is the solution energy plus the barrier. The guest comes from body-centred tetragonal In. The host's formation energy takes its carbon from diamond. A relaxation volume is by how much the defect would swell the crystal at a fixed shape (which the bulk modulus also assumes), and directions are on the conventional cell's three axes.", "known_errors": "Interstitials' barriers in compounds haven't been checked against measurements. In tests, a final mesh 1.6 times as dense moved 9 barriers by 0.01 eV on average (0.4% of their size, and 0.03 eV at most), and 21 vacancies' formation energies by 0.03 eV on average (1.4% of their size, and 0.13 eV at most). Cells of twice the size moved 14 barriers by 0.09 eV on average (3.0% of their size, and 0.39 eV at most), and 12 vacancies' formation energies by 0.07 eV on average (2.3% of their size, and 0.29 eV at most). VASP in our DFT code's place moved 7 barriers by 0.01 eV on average (0.3% of their size, and 0.02 eV at most), and 4 vacancies' formation energies by 0.01 eV on average (0.3% of their size, and 0.02 eV at most). The search can miss a lower path or form. Of 53 routes that a test searched again, twice as hard and with other potentials, 4 ended with a saddle or a resting form over 0.1 eV lower, and 2 with one that much higher, by up to 23% of the barrier. ", "host": {"name": "Ti₃SiC₂", "structure": "layered MAX phase", "space_group": "P6_3/mmc (194)", "r²SCAN lattice constants, Å": [3.067, 3.067, 17.681], "r²SCAN bulk modulus, GPa": 193, "supercell": "192 sites, at least 12.27 Å from their images", "formation energy, eV per atom": {"r²SCAN": -0.97, "PBEsol": -0.93, "RPBE": -0.86, "optB86b-vdW": -0.93}, "r²SCAN mean Bader charges, e": {"Ti": 1.62, "Si": -1.04, "C": -1.92}}, "no_result": "The highest saddle of the lowest path wasn't converged in r²SCAN.", "the lowest form, in r²SCAN": {"form": "The guest is on a site of Si, 0.06 Å from its centre. Empty or shared site: Si (3.0 Å from the guest). An atom of Si (3.1 Å from the guest) lies off the sites, 2.36 Å from an atom of Si. An atom of Si (4.3 Å from the guest) lies off the sites, 2.32 Å from an atom of Si.", "guest's nearest atoms' distances, Å": {"Ti": [2.77, 2.77, 2.77, 2.77, 2.81, 2.81], "Si": [3.0, 3.05, 3.07, 3.1, 3.14, 3.24], "C": [3.59, 3.59]}, "guest's Bader charge, e": -0.61, "guest's Bader volume, Å³": 22.1, "guest's moment, μB": 0.0, "relaxation volume, Å³": 17.5, "atoms around the guest (x y z from it, Å)": "Ti 0.06 -1.78 -2.11; Ti 0.06 -1.78 2.11; Ti -1.48 0.96 2.13; Ti -1.48 0.96 -2.13; Ti 1.61 0.92 2.12; Ti 1.61 0.92 -2.12; Si -1.31 -2.70 0.00; Si 3.05 0.08 0.00; Si 1.53 -2.66 0.00; Si 1.67 2.61 0.00; Si -2.89 1.22 0.00; Si -1.27 2.99 0.00"}, "run_times": ["r²SCAN relaxation of the perfect supercell, in our DFT code (192 atoms): 189 s on 16 vCPUs (AMD EPYC).", "r²SCAN single points at the full cutoff, on the fine mesh with a search for lower electronic states, and on the coarse mesh, in our DFT code (192 atoms): 1,131 s on 32 vCPUs (AMD EPYC).", "single points in PBEsol, RPBE, optB86b-vdW, in our DFT code (192 atoms): 349 s on 8 vCPUs (AMD EPYC).", "relaxations of a reference crystal or molecule in each functional, in our DFT code, 10 runs (2 to 12 atoms): 4 to 38 s each on 8 vCPUs (AMD EPYC).", "a search for forms and paths with the learned potential PET-OMat-S 1.0, which only proposes structures (193 atoms): 1,780 s on 8 vCPUs (Intel Xeon).", "a stretch of the search for the lowest path, which is many r²SCAN relaxations and elastic bands, in our DFT code (193 atoms): 2,472 s on one H100.", "r²SCAN single points at the full cutoff, on the fine mesh with a search for lower electronic states, and on the coarse mesh, in our DFT code, 2 runs (193 atoms): 51 to 68 s each on one H100.", "single points in PBEsol, RPBE, optB86b-vdW, in our DFT code (193 atoms): 21 s on one H100."]}